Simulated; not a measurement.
{"step": "CFO* → CF* + O*", "face": "Pt(111)", "method": "r²SCAN+rVV10 single points in two plane-wave PAW programs, our DFT code and VASP 6.6.1 (at 600 eV, mostly on its GW or hard potentials, with real-space projectors and from a rough start in RPBE), on a saddle and the minima on its two sides, as rev-vdW-DF2 made them from a learned potential's path. They share the slab of 76 atoms, the k-mesh and the smearing. Both values are without spin, so that they can be compared. rev-vdW-DF2 found no moment at the saddle, though r²SCAN may have a lower, magnetic state. The minima needn't be the lowest states of the reactants and products, and a star marks what is adsorbed. This tests the programs, and says nothing of the functional's own error.", "bonded": {"before": "O to 1 Pt; C to 2 Pt", "top": "O to 2 Pt; C to 3 Pt", "after": "O to 3 Pt; C to 3 Pt"}, "top_above_the_minimum_before_it_eV": {"our DFT code": 2.177, "VASP": 2.185, "difference": "0.008 eV, 0.4% of their mean size"}, "top_above_the_minimum_after_it_eV": {"our DFT code": 1.119, "VASP": 1.119, "difference": "0.000 eV, 0.0% of their mean size"}, "run_times": ["r²SCAN+rVV10 single point on a slab in our DFT code, with a search for lower electronic states, 3 runs (79 atoms): 235 to 352 s each on 16 vCPUs (AMD EPYC, Intel Xeon)."]}